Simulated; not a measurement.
{"formula": "Ni7P3", "space_group": "R-3", "property": "Bader charges", "method": {"name": "r²SCAN, with Bader's analysis of the density", "program": "our DFT code", "known_error": "In our tests on over 100 crystals, our DFT code's and VASP's mean charges of an element differed by 0.01 e in the median, and by about 0.3 e at most, in perchlorates, where our DFT code's match a calculation with all the electrons."}, "notes": ["Sites are numbered by element in the order of the structure's list, and are given only where an element's atoms differ by 0.05 e or more.", "A Bader charge is not an oxidation state: in a salt it's usually smaller, and in an alloy it also counts how the atoms share the space.", "Our own script averages the atoms' charges, and gives any maximum of the density on a bond between two like atoms of a non-metal or metalloid to those atoms.", "Electrons between the atoms, as in an electride, count as an atom's unless the density has a maximum there."], "values": {"mean_charges_e": {"Ni": 0.16, "P": -0.38}, "charges_of_unlike_sites_e": {"Ni1": 0.1, "Ni2": 0.28, "Ni3": 0.07}, "mean_basin_volumes_Å3": {"Ni": 10.4, "P": 12.9}}, "structure": {"cell": {"a": 10.907, "c": 6.505}, "sites": [["Ni", "6c", 0, 0, 0.1839], ["Ni", "18f", 0.03, 0.2392, 0.3724], ["Ni", "18f", 0.0752, 0.5681, 0.6565], ["P", "18f", 0.0131, 0.1936, 0.7112]], "relaxed_in": "r²SCAN", "starting_structure": "a guess, made by putting other elements into another crystal's structure, and relaxing or resizing it with learned potentials"}, "ground_state": {"method": "r²SCAN", "program": "our DFT code", "energy_above_hull_meV_per_atom": 31, "magnetic_order": "none"}, "run_times": {"this_property": ["Our DFT code, r²SCAN single point with Bader charges (20 atoms, 8×8×8 k-mesh): 69 s on 16 vCPUs (Intel Xeon)."]}}